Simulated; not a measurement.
{"series": "Core-level shifts of the host's atoms around a guest on a site of O next to a vacancy of O in α-Al₂O₃", "what_changes": "the guest and the charge, and with them at times the shape or the kind of site", "about": "These values are gathered from the members' own records, and the series may have further members that aren't given here. A pair of members is compared in the methods that have both. The methods disagree on it if two put it in opposite orders, each by more than any stated margin, and it's otherwise too close to tell if one is within that margin. Signs are counted likewise. A percentage is null where the mean size is within the margin. Agreement between methods doesn't show that they're right.", "quantities": [{"quantity": "the Al 2p shift of the defect's own Al, or else of the one whose bonds it changes most, or if our count of bonds finds none, of the one within 5.5 Å that has the largest initial-state shift, against its own site in the perfect crystal (or, if it's on none, the mean of the sites), in eV", "methods_and_checks": ["Each is a ΔSCF shift in VASP, with a whole core hole, on r²SCAN's structure in a cell of 190 sites, and is positive for a higher binding energy. A small v is a vacancy. This method missed its lab check: r²SCAN's shifts of hosts' atoms were a mean 56% off those measured for the same bonds at surfaces, at interfaces and in films, mostly too large at charged defects and too small at neutral ones, and its shifts of guests were 89% off. That of Si–H in silicon had the wrong sign, and no metal's line was checked. In our tests on a few gas molecules, the frozen core of this PAW file for Al put two Al 2p shifts a mean 0.15 eV (12%) off all-electron ΔSCF's in PySCF."], "members": [{"member": "C_O–v_O(+2)", "note": "The Al is on or near a site of its own, 2.0 Å from the nearest part of the defect, and has 4 O at 1.80 to 2.09 Å and 1 C at 1.96 Å.", "r²SCAN": 0.13, "HSE06": 0.18, "PBEsol": 0.19}, {"member": "C_O–v_O(0)", "note": "The Al is on or near a site of its own, 1.9 Å from the nearest part of the defect, and has 4 O at 1.80 to 2.15 Å and 1 C at 1.87 Å.", "r²SCAN": -1.39, "HSE06": -1.35, "PBEsol": -1.25}, {"member": "Cl_O–v_O(+1)", "note": "The Al is on or near a site of its own, 1.4 Å from the nearest part of the defect, and has 3 O at 1.79 to 2.10 Å and 1 Cl at 2.19 Å.", "r²SCAN": -0.17, "HSE06": -0.1, "PBEsol": -0.07}, {"member": "F_O–v_O(+1)", "note": "The Al is on or near a site of its own, 1.7 Å from the nearest part of the defect, and has 4 O at 1.85 to 2.04 Å and 1 F at 1.99 Å.", "r²SCAN": 0.12, "HSE06": 0.17, "PBEsol": 0.19}, {"member": "F_O–v_O(-1)", "note": "The Al is on or near a site of its own, 1.2 Å from the nearest part of the defect, and has 3 O at 1.96 to 2.12 Å and 1 Al at 2.46 Å.", "r²SCAN": -2.78, "HSE06": -2.65, "PBEsol": -2.44}, {"member": "N_O–v_O(+1)", "note": "The Al is on or near a site of its own, 1.9 Å from the nearest part of the defect, and has 4 O at 1.78 to 2.00 Å and 1 N at 1.87 Å. Another Al's initial-state shift in r²SCAN is the other way, +0.77 eV against this one's -0.08.", "r²SCAN": -0.16, "HSE06": -0.14, "PBEsol": -0.11}, {"member": "N_O–v_O(+3)", "note": "The Al is on or near a site of its own, 1.8 Å from the nearest part of the defect, and has 3 O at 1.75 to 1.76 Å and 1 N at 1.80 Å.", "r²SCAN": 0.73, "HSE06": 0.75, "PBEsol": 0.78}, {"member": "N_O–v_O(-1)", "note": "The Al is on or near a site of its own, 1.9 Å from the nearest part of the defect, and has 4 O at 1.86 to 2.02 Å and 1 N at 1.88 Å.", "r²SCAN": -1.3, "HSE06": -1.26, "PBEsol": -1.21}], "agreement": {"margin": 0.1, "all methods": {"on_each_member's_sign": {"agree": 7, "disagree": 0, "too_close_to_tell": 1}, "on_each_pair's_order": {"agree": 25, "disagree": 0, "too_close_to_tell": 3}}, "HSE06 against r²SCAN": {"on_each_member's_sign": {"agree": 7, "disagree": 0, "too_close_to_tell": 1}, "on_each_pair's_order": {"agree": 25, "disagree": 0, "too_close_to_tell": 3}, "mean_difference": 0.0525, "mean_absolute_difference_as_percent_of_the_mean_size": 6.2, "mean_absolute_difference_in_changes_between_members_as_percent_of_their_mean_size": 2.9}, "PBEsol against r²SCAN": {"on_each_member's_sign": {"agree": 7, "disagree": 0, "too_close_to_tell": 1}, "on_each_pair's_order": {"agree": 25, "disagree": 0, "too_close_to_tell": 3}, "mean_difference": 0.112, "mean_absolute_difference_as_percent_of_the_mean_size": 13.3, "mean_absolute_difference_in_changes_between_members_as_percent_of_their_mean_size": 7.2}}}, {"quantity": "the O 1s shift of any O that is bonded to H, or else of the defect's own O, or else of the one whose bonds it changes most, or if our count of bonds finds none, of the one within 5.5 Å that has the largest initial-state shift, against its own site in the perfect crystal (or, if it's on none, the mean of the sites), in eV", "methods_and_checks": ["Each is a ΔSCF shift in VASP, with a whole core hole, on r²SCAN's structure in a cell of 190 sites, and is positive for a higher binding energy. A small v is a vacancy. This method missed its lab check: r²SCAN's shifts of hosts' atoms were a mean 56% off those measured for the same bonds at surfaces, at interfaces and in films, mostly too large at charged defects and too small at neutral ones, and its shifts of guests were 89% off. That of Si–H in silicon had the wrong sign, and no metal's line was checked."], "members": [{"member": "C_O–v_O(+2)", "note": "The O is on or near a site of its own, 1.7 Å from the nearest part of the defect, and has 1 C at 1.75 Å and 4 Al at 1.85 to 2.24 Å. With the hole the far atoms feel only part of the charge that they do of a hole in the perfect crystal (72% in PBEsol). So some charge may have fallen towards that hole, or another final state may lie close by, and this shift is less sure.", "r²SCAN": 1.78, "HSE06": 1.8, "PBEsol": 1.82}, {"member": "C_O–v_O(0)", "note": "The O is on or near a site of its own, 2.6 Å from the nearest part of the defect, and has 4 Al at 1.78 to 2.15 Å. Another O's initial-state shift in r²SCAN is the other way, +0.49 eV against this one's -0.77.", "r²SCAN": -0.98, "HSE06": -0.98, "PBEsol": -0.94}, {"member": "Cl_O–v_O(+1)", "note": "The O is on or near a site of its own, 2.7 Å from the nearest part of the defect, and has 3 Al at 1.80 to 1.90 Å. Another O's initial-state shift in r²SCAN is the other way, +0.70 eV against this one's -0.28.", "r²SCAN": -0.35, "HSE06": -0.35, "PBEsol": -0.33}, {"member": "F_O–v_O(+1)", "note": "The O is on or near a site of its own, 2.6 Å from the nearest part of the defect, and has 4 Al at 1.88 to 1.96 Å. It was chosen for its initial-state shift.", "r²SCAN": 0.5, "HSE06": 0.5, "PBEsol": 0.48}, {"member": "F_O–v_O(-1)", "note": "The O is on or near a site of its own, 2.6 Å from the nearest part of the defect, and has 3 Al at 1.79 to 1.85 Å.", "r²SCAN": -1.13, "HSE06": -1.13, "PBEsol": -1.11}, {"member": "N_O–v_O(+1)", "note": "The O is on or near a site of its own, 2.5 Å from the nearest part of the defect, and has 4 Al at 1.88 to 2.05 Å. It was chosen for its initial-state shift.", "r²SCAN": 0.61, "HSE06": 0.62, "PBEsol": 0.57}, {"member": "N_O–v_O(+3)", "note": "The O is on or near a site of its own, 1.6 Å from the nearest part of the defect, and has 1 N at 1.56 Å and 2 Al at 1.88 Å.", "r²SCAN": 2.13, "HSE06": 2.14, "PBEsol": 2.16}, {"member": "N_O–v_O(-1)", "note": "The O is on or near a site of its own, 2.6 Å from the nearest part of the defect, and has 4 Al at 1.83 to 2.02 Å. It was chosen for its initial-state shift.", "r²SCAN": -0.68, "HSE06": -0.67, "PBEsol": -0.65}], "agreement": {"margin": 0.1, "all methods": {"on_each_member's_sign": {"agree": 8, "disagree": 0}, "on_each_pair's_order": {"agree": 27, "disagree": 0, "too_close_to_tell": 1}}, "HSE06 against r²SCAN": {"on_each_member's_sign": {"agree": 8, "disagree": 0}, "on_each_pair's_order": {"agree": 28, "disagree": 0}, "mean_difference": 0.00625, "mean_absolute_difference_as_percent_of_the_mean_size": 0.6, "mean_absolute_difference_in_changes_between_members_as_percent_of_their_mean_size": 0.6}, "PBEsol against r²SCAN": {"on_each_member's_sign": {"agree": 8, "disagree": 0}, "on_each_pair's_order": {"agree": 27, "disagree": 0, "too_close_to_tell": 1}, "mean_difference": 0.015, "mean_absolute_difference_as_percent_of_the_mean_size": 2.9, "mean_absolute_difference_in_changes_between_members_as_percent_of_their_mean_size": 2.2}}}]}